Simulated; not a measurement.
{"series": "A film of wurtzite Al₀.₆₇Sc₀.₃₃N (0001), 8 cation planes thick, at the polar bulk's lattice, between two like electrodes, polarised upwards, with one N vacancy in the outermost layer at the bottom face", "what_changes": "both electrodes", "about": "These values are gathered from the members' own records, and the series may have further members that aren't given here. A pair of members is compared in the methods that have both. The methods disagree on it if two put it in opposite orders, each by more than any stated margin, and it's otherwise too close to tell if one is within that margin. Signs are counted likewise. A percentage is null where the mean size is within the margin. Agreement between methods doesn't show that they're right.", "quantities": [{"quantity": "the energy to make the defect, in eV, against half of N₂", "methods_and_checks": ["Each is a shorted, periodic stack at 0 K, relaxed in r²SCAN+rVV10 in VASP from one domain, with interfaces that the learned potential PET-MAD proposed. The other methods are single points on that structure. The electrodes are strained onto the film, by amounts and in cells that can differ between members. An alloy is one ordered arrangement. A stack with an electrode of pure Fe, Co or Ni has collinear spin, and any other has no spin, even if it's magnetic. A defect can trade electrons with the electrodes, and a charged one is then a sheet of charge, which can cost more than a dilute one would. These energies have no measured values to be checked against. Faces of nearly the same energy can have very different barriers, and the search can miss a lower one. Between HfO₂, Hf₀.₅Zr₀.₅O₂ and ZrO₂ on one electrode, beyond the usual shift between those films, 30% of the barriers differed by over 0.25 eV (14% of their mean), and the worst by 2.5 eV, which can reverse the change on switching. So such a difference may come from the face that was found, and not from the film or electrode."], "members": [{"member": "Al(111)", "note": "There is one in 55 Å², and the emptied site is -0.6 Å above the bottom cation plane. Its cell has 55 Å², with an electrode strained by up to 1%. It has doubts on a distorted electrode.", "r²SCAN+rVV10": 3.59, "PBEsol": 3.18, "LDA": 3.65, "RPBE": 2.62}, {"member": "Ir(111)", "note": "There is one in 55 Å², and the emptied site is -0.5 Å above the bottom cation plane. Its cell has 55 Å², with an electrode strained by up to 4%.", "r²SCAN+rVV10": 1.76, "PBEsol": 1.56, "LDA": 1.91, "RPBE": 1.08}, {"member": "Mo(110)", "note": "There is one in 83 Å², and the emptied site is -0.7 Å above the bottom cation plane. Its cell has 83 Å², with an electrode strained by up to 4%.", "r²SCAN+rVV10": 2.59, "PBEsol": 2.25, "LDA": 2.64, "RPBE": 1.78}, {"member": "Pt(111)", "note": "There is one in 55 Å², and the emptied site is -0.5 Å above the bottom cation plane. Its cell has 55 Å², with an electrode strained by up to 2%.", "r²SCAN+rVV10": 1.19, "PBEsol": 1.06, "LDA": 1.39, "RPBE": 0.57}, {"member": "Si-ended CoSi₂(111)", "note": "There is one in 83 Å², and the emptied site is -0.5 Å above the bottom cation plane. Its cell has 83 Å², with an electrode strained by up to 2%. It has doubts on a distorted electrode.", "r²SCAN+rVV10": 2.9, "PBEsol": 2.55, "LDA": 3.05, "RPBE": 1.81}, {"member": "Si-ended NiSi₂(111)", "note": "There is one in 83 Å², and the emptied site is -0.6 Å above the bottom cation plane. Its cell has 83 Å², with an electrode strained by up to 3%.", "r²SCAN+rVV10": 2.78, "PBEsol": 2.45, "LDA": 2.86, "RPBE": 1.99}, {"member": "Ta-ended TaN(111)", "note": "There is one in 55 Å², and the emptied site is -0.5 Å above the bottom cation plane. Its cell has 55 Å², with an electrode strained by up to 5%. It has doubts on a distorted electrode and a band edge that may pin a lower method.", "r²SCAN+rVV10": 3.21, "PBEsol": 2.84, "LDA": 3.22, "RPBE": 2.45}, {"member": "Ti-ended TiN(111)", "note": "There is one in 55 Å², and the emptied site is -0.2 Å above the bottom cation plane. Its cell has 55 Å², with an electrode strained by up to 6%.", "r²SCAN+rVV10": 3.5, "PBEsol": 3.08, "LDA": 3.56, "RPBE": 2.51}], "agreement": {"margin": 0.05, "all methods": {"on_each_member's_sign": {"agree": 8, "disagree": 0}, "on_each_pair's_order": {"agree": 26, "disagree": 1, "too_close_to_tell": 1}}, "PBEsol against r²SCAN+rVV10": {"on_each_member's_sign": {"agree": 8, "disagree": 0}, "on_each_pair's_order": {"agree": 28, "disagree": 0}, "mean_difference": -0.319, "mean_absolute_difference_as_percent_of_the_mean_size": 11.8, "mean_absolute_difference_in_changes_between_members_as_percent_of_their_mean_size": 11.7}, "LDA against r²SCAN+rVV10": {"on_each_member's_sign": {"agree": 8, "disagree": 0}, "on_each_pair's_order": {"agree": 28, "disagree": 0}, "mean_difference": 0.095, "mean_absolute_difference_as_percent_of_the_mean_size": 3.5, "mean_absolute_difference_in_changes_between_members_as_percent_of_their_mean_size": 7.7}, "RPBE against r²SCAN+rVV10": {"on_each_member's_sign": {"agree": 8, "disagree": 0}, "on_each_pair's_order": {"agree": 26, "disagree": 1, "too_close_to_tell": 1}, "mean_difference": -0.839, "mean_absolute_difference_as_percent_of_the_mean_size": 31.2, "mean_absolute_difference_in_changes_between_members_as_percent_of_their_mean_size": 20.0}}}]}